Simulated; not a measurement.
{"property": "migration barrier, by several methods", "host": "LiI", "host_structure": "rock-salt", "defect": "vacancy of I", "charge": 1, "unpaired_electrons": 0, "definition": "One hop of an atom of I into the fully charged vacancy, over the shortest distance between two sites of that element (in r²SCAN's perfect crystal, 4.26 Å), counted from the lower of its two ends. It had one elastic band, and no other path or form was sought, so it needn't be the barrier to long-range diffusion. That charge needn't be the stable one.", "in_every_method": "The structures are r²SCAN's, in fixed supercells on the host's r²SCAN lattice, and the other methods' values are at those. A method shares the doubts of those that it builds on. There is no zero-point, thermal or spin–orbit term, and the two functionals have no added dispersion term. The supercells have no spin polarisation. A charged cell has a uniform background, and no correction, which would nearly cancel in a barrier.", "check_against_measurements": "The measured barriers were in cubic halides, LiH, MgO and SrTiO₃, and all but one were under 1 eV, so they say little of other oxides, nitrides or higher charges, whose errors may be several times as large.", "methods": [{"method": "r²SCAN", "program": "dft", "how": "Plane-wave PAW DFT at 520 eV, in 216 sites. The structures were relaxed with Γ alone, and the value is from single points with one mean-value k-point.", "known_error": "It missed 18 measured barriers of vacancies in simple salts and oxides by 0.10 eV on average (at worst 0.34 too low).", "barrier_eV": 0.67, "energies_of_the_band's_images_as_relaxed_eV": [0.0, 0.12, 0.46, 0.66, 0.46, 0.12, 0.0]}, {"method": "HSE06", "program": "dft", "how": "r²SCAN's value, plus the change from r²SCAN to HSE06 in self-consistent single points, in 64 sites at 520 eV with one mean-value k-point.", "known_error": "It missed 18 measured barriers of vacancies in simple salts and oxides by 0.12 eV on average (at worst 0.38 too low).", "barrier_eV": 0.56}, {"method": "RPA+ on r²SCAN's orbitals", "program": "dft", "how": "r²SCAN's value, plus the change from r²SCAN to exact exchange with random-phase correlation and a local short-range correction, evaluated once on r²SCAN's orbitals. That is for the whole cell of 64 sites at 500 eV, without the cores' correlation, at the one k-point (½, ½, 0).", "known_error": "It missed 18 measured barriers of vacancies in simple salts and oxides by 0.09 eV on average (at worst 0.33 too low). Another k-point moved its change by up to 0.24 eV in a test with a small gap, and by 0.03 or less in four others.", "barrier_eV": 0.69, "each_run_with_its_scf": ["6.0 minutes on 32 vCPUs, with 14 GiB", "6.0 minutes on 32 vCPUs, with 14 GiB"]}, {"method": "RPA+ on HSE06's orbitals", "program": "dft", "how": "HSE06's value, plus the change from HSE06 to exact exchange with random-phase correlation and a local short-range correction, evaluated once on HSE06's orbitals. That is for the whole cell of 64 sites at 500 eV, without the cores' correlation, at the one k-point (½, ½, 0).", "known_error": "It missed 18 measured barriers of vacancies in simple salts and oxides by 0.09 eV on average (at worst 0.34 too low). Other k-points moved its change by up to 0.05 eV in five hops in Si and Ge.", "barrier_eV": 0.68, "each_run_with_its_scf": ["8.9 minutes on 32 vCPUs, with 21 GiB", "7.7 minutes on 32 vCPUs, with 21 GiB"]}, {"method": "CCSD(T) embedded in RPA+", "program": "dft", "how": "The value in RPA+ on HSE06's orbitals, plus the change when coupled cluster with singles, doubles and perturbative triples replaces it for 56 electrons on and around 5 I and 8 Li, in the same cell and at the same k-point. It keeps about 8 to 11 virtual natural orbitals for each occupied one, with an MP2 correction for more. The rest of the crystal stays in RPA+.", "known_error": "It missed 18 measured barriers of vacancies in simple salts and oxides by 0.09 eV on average (at worst 0.34 too low). A larger region or more virtual orbitals moved it by up to 0.03 eV in five simple closed-shell hops.", "barrier_eV": 0.67, "each_run_with_its_scf_and_rpa": ["18.6 minutes on 60 vCPUs, with 51 GiB", "30.0 minutes on 60 vCPUs, with 51 GiB"]}], "warnings_in_those_runs": {"datasets_by_core": "the datasets of I don't use the default core.", "correlation_precision": "With these settings, the correlated method runs partly below double precision."}, "structures": {"about": "r²SCAN's places in the smaller cell, in Å, of the atoms near the change, at the minimum and then at the saddle, where like atoms are paired by nearness. A star marks CCSD(T)'s region.", "unit_cell_ang": [[6.023, 0.0, 0.0], [0.0, 6.023, 0.0], [0.0, 0.0, 6.023]], "supercell_ang": [[12.045, 0.0, 0.0], [0.0, 12.045, 0.0], [0.0, 0.0, 12.045]], "atoms": ["I* 0.00 0.00 0.00 → -1.44 0.23 1.45", "Li* 0.33 0.00 2.95 → 0.36 -0.44 3.25", "Li* -2.95 0.00 -0.32 → -3.24 -0.44 -0.36", "Li* 0.06 -3.02 -0.07 → 0.01 -3.26 -0.01", "Li* 0.07 3.02 -0.07 → -0.14 3.07 0.15", "Li* 3.07 0.00 -0.09 → 3.33 0.02 -0.09", "Li* 0.09 0.00 -3.08 → 0.09 0.02 -3.33", "Li* -2.95 3.28 2.95 → -2.74 3.08 2.74", "I* -2.95 2.95 0.00 → -3.06 3.28 -0.17", "I* 0.00 2.95 2.95 → 0.17 3.28 3.06", "I* 0.00 -2.95 2.95 → 0.08 -3.18 2.97", "I* -2.95 -2.95 0.00 → -2.98 -3.18 -0.09", "Li* -2.95 -3.27 2.95 → -2.90 -3.26 2.90"]}, "run_times": ["r²SCAN relaxation of the crystal, in the DFT code (8 atoms): 17 s on 16 vCPUs (AMD EPYC).", "r²SCAN relaxation, in the DFT code, 4 runs (63 to 215 atoms): 15 to 83 s each on 16 vCPUs (AMD EPYC).", "r²SCAN elastic band, in the DFT code, 2 runs (63 to 215 atoms): 60 to 234 s each on 32 vCPUs (AMD EPYC).", "r²SCAN single point, in the DFT code, 4 runs (63 to 215 atoms): 10 to 91 s each on 16 vCPUs (AMD EPYC).", "HSE06 single point, in the DFT code, 2 runs (63 atoms): 64 to 70 s each on 16 vCPUs (AMD EPYC).", "RPA+ single point on r²SCAN's orbitals, in the DFT code, 2 runs (63 atoms): 360 to 364 s each on 32 vCPUs (AMD EPYC).", "RPA+ single point on HSE06's orbitals, in the DFT code, 2 runs (63 atoms): 464 to 537 s each on 32 vCPUs (AMD EPYC).", "CCSD(T) within RPA+ single point on HSE06's orbitals, in the DFT code, with no result, 2 runs (63 atoms): 901 to 1,008 s each on 32 vCPUs (AMD EPYC).", "CCSD(T) within RPA+ single point on HSE06's orbitals, in the DFT code, 2 runs (63 atoms): 1,117 to 1,801 s each on 60 vCPUs (AMD EPYC, Intel Xeon)."]}